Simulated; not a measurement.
{"series": "Adsorption of substituted benzenes on β-Si₃N₄(0001) with 6.0 NH₂ and 6.0 NH per nm²", "what_changes": "the substituent", "about": "These values are gathered from the members' own records, and the series may have further members that aren't given here. A pair of members is compared in the methods that have both. The methods disagree on it if two put it in opposite orders, each by more than any stated margin, and it's otherwise too close to tell if one is within that margin. Signs are counted likewise. A percentage is null where the mean size is within the margin. Agreement between methods doesn't show that they're right.", "quantities": [{"quantity": "adsorption energy, in eV", "methods_and_checks": ["Plane-wave PAW DFT, with one adsorbate in a periodic slab's cell. A learned potential proposed the poses, r²SCAN+rVV10 relaxed the best, and the other functionals took its lowest structure, which they relaxed again on metals and left as it was elsewhere, so another form may be lower in them. Each value is for the lowest structure found in which the adsorbate stays whole, counted from the clean slab and the free adsorbate, and is negative for binding. A member that reacted in every start, or in effect in its lowest structure, is missing. Reactions weren't searched for and no barrier was calculated, so a member with no remark on a lower product may be only metastable too. Members can also differ in their cell, as each one's coverage shows, and unlike surfaces in their slab's thickness and in how fully they're ended."], "members": [{"member": "C6H6", "note": "0.7 per nm²; no bond to the surface; its class is unchecked against measurements", "r²SCAN+rVV10": -0.37, "rev-vdW-DF2": -0.31, "RPBE-D3": -0.39, "HSE06-D3": -0.42, "ωB97M-V": -0.4}, {"member": "aniline", "note": "0.7 per nm²; hydrogen-bonded; its class is unchecked against measurements", "r²SCAN+rVV10": -0.67, "rev-vdW-DF2": -0.58, "RPBE-D3": -0.69, "HSE06-D3": -0.71, "ωB97M-V": -0.67}, {"member": "phenol", "note": "0.7 per nm²; hydrogen-bonded; its class is unchecked against measurements", "r²SCAN+rVV10": -0.78, "rev-vdW-DF2": -0.69, "RPBE-D3": -0.77, "HSE06-D3": -0.82, "ωB97M-V": -0.75}, {"member": "PhSH", "note": "0.7 per nm²; hydrogen-bonded; its class is unchecked against measurements", "r²SCAN+rVV10": -0.56, "rev-vdW-DF2": -0.49, "RPBE-D3": -0.6, "HSE06-D3": -0.64, "ωB97M-V": -0.58}, {"member": "benzaldehyde", "note": "0.7 per nm²; no bond to the surface; its class is unchecked against measurements", "r²SCAN+rVV10": -0.56, "rev-vdW-DF2": -0.47, "RPBE-D3": -0.55, "HSE06-D3": -0.58, "ωB97M-V": -0.59}], "agreement": {"margin": 0.05, "all methods": {"on_each_member's_sign": {"agree": 5, "disagree": 0}, "on_each_pair's_order": {"agree": 9, "disagree": 0, "too_close_to_tell": 1}}, "rev-vdW-DF2 against r²SCAN+rVV10": {"on_each_member's_sign": {"agree": 5, "disagree": 0}, "on_each_pair's_order": {"agree": 9, "disagree": 0, "too_close_to_tell": 1}, "mean_difference": 0.08, "mean_absolute_difference_as_percent_of_the_mean_size": 13.6, "mean_absolute_difference_in_changes_between_members_as_percent_of_their_mean_size": 8.6}, "RPBE-D3 against r²SCAN+rVV10": {"on_each_member's_sign": {"agree": 5, "disagree": 0}, "on_each_pair's_order": {"agree": 9, "disagree": 0, "too_close_to_tell": 1}, "mean_difference": -0.012, "mean_absolute_difference_as_percent_of_the_mean_size": 3.4, "mean_absolute_difference_in_changes_between_members_as_percent_of_their_mean_size": 14.0}, "HSE06-D3 against r²SCAN+rVV10": {"on_each_member's_sign": {"agree": 5, "disagree": 0}, "on_each_pair's_order": {"agree": 9, "disagree": 0, "too_close_to_tell": 1}, "mean_difference": -0.046, "mean_absolute_difference_as_percent_of_the_mean_size": 7.8, "mean_absolute_difference_in_changes_between_members_as_percent_of_their_mean_size": 14.0}, "ωB97M-V against r²SCAN+rVV10": {"on_each_member's_sign": {"agree": 5, "disagree": 0}, "on_each_pair's_order": {"agree": 9, "disagree": 0, "too_close_to_tell": 1}, "mean_difference": -0.01, "mean_absolute_difference_as_percent_of_the_mean_size": 3.7, "mean_absolute_difference_in_changes_between_members_as_percent_of_their_mean_size": 16.1}}}]}